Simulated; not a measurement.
{"material": "I-4 ZnAl₂Te₄(100) on Pnma Li₃PO₄(101)", "family": "junctions of semiconductors and insulators", "design": {"substrate": "Li3PO4", "film": "ZnAl2Te4", "fit": 1}, "method": "One abrupt interface between two stoichiometric slabs in vacuum, at 0 K, with the film strained to the substrate. Indices are on the axes of each space group's standard setting. Each crystal was relaxed beforehand in r²SCAN+rVV10 in VASP. The learned potential PET-MAD ranked its faces and endings, and with D3 chose the arrangement, and but for magnetic metals and some other magnets set the film's thinning and inner displacements and each slab's far face, which DFT holds as they are. r²SCAN+rVV10 in our DFT code (PAW, 480 eV, dipole correction) relaxed up to 6 Å on each side of the interface, and the same atoms of each slab alone, for up to three pairs of endings. The values are those of the pair with the highest work of separation less the cost of its two cuts, which is the potential's less what the bare slabs gain in DFT. Band edges are those of the unstrained bulk crystals in HSE06, plus any spin–orbit shift from r²SCAN in VASP, lined up by the atoms' potentials in each slab's middle, and followed to the interface along any field there.", "check_against_measurements": {"summary": "The valence offsets were compared with published measurements on 103 pairs, whatever face was measured, and the conduction offsets on 40, many of them derived from measured gaps. They were 0.91 and 0.93 eV off (root mean square). Half of the valence offsets were within 0.38 eV, but 19 missed by over 1 eV, and the worst by 3.9 eV. Sorted afterwards, those with a face that is said to be made neutral by a partly filled plane, or with a warning of a field, did no better than predicting no change, and those with a gap of over 6 eV were about 1.2 eV off. The work and the dipole are unchecked. About a fifth of the library was added after this comparison: most of its magnets, ordered alloys and semimetals, every crystal of over 24 atoms, and those with Pr, Nd or a noble gas.", "properties": {"valence offset": {"bar": "missed, with a mean error in a change of 0.92 eV, against a bar of 0.35 and 1.76 for predicting no change", "least_change_taken_as_resolved": "0.95 eV"}, "conduction offset": {"bar": "missed, with a mean error in a change of 0.70 eV, against a bar of 0.35 and 1.42 for predicting no change", "least_change_taken_as_resolved": "0.95 eV"}}}, "known_limit": "Our DFT code often warns that a k-mesh, which is shifted off Γ, lacks the crystal's symmetry. For 107 bulk crystals with that warning, the HSE06 gaps were within 0.1 eV of VASP's. Its effect on the slabs is untested.", "warnings": ["Only those faces of Li₃PO₄ that have small cells were tried, so it may have one of lower energy.", "Nothing tests how far the two crystals would react in time, or whether this interface could be grown. Other faces, endings or oxygen contents can give very different values."], "caution": "Some of these results are doubtful; see the notes after them.", "substrate": {"formula": "Li3PO4", "space_group": "Pnma", "lattice_lengths_A": [10.405, 6.064, 4.876], "face": "(101)", "cells_in_the_ending": 1, "outer_planes_before_relaxing": "Li₂, O₂ at 0.3 Å, LiO at 0.8 Å, LiPO₂ at 1.3 Å (the cut goes through a plane of Li₄O₂, and leaves it partly filled, with Li₂)", "on_the_relaxed_bare_face": "each element's outermost atom lies at a depth of 0.0 Å for O, 0.2 Å for Li and 0.8 Å for P", "hse06_gap_eV": 7.96, "r2scan_rvv10_gap_without_spin_orbit_coupling_eV": 6.7, "spin_orbit_coupling_included": false, "bare_ionisation_energy_eV": 7.84, "bare_electron_affinity_eV": -0.12}, "film": {"formula": "ZnAl2Te4", "space_group": "I-4", "lattice_lengths_A": [6.006, 6.006, 11.836], "face": "(100)", "cells_in_the_ending": 1, "outer_planes_before_relaxing": "Te₂, ZnAl₂ at 1.6 Å (the cut goes through a plane of Te₄, and leaves it partly filled, with Te₂)", "on_the_relaxed_bare_face": "each element's outermost atom lies at a depth of 0.0 Å for Te, 1.5 Å for Al and 2.0 Å for Zn", "note": "The lattice lengths are the unstrained crystal's, and the bare levels the strained film's.", "hse06_gap_eV": 2.2, "r2scan_rvv10_gap_without_spin_orbit_coupling_eV": 2.06, "spin_orbit_coupling_included": true, "bare_ionisation_energy_eV": 6.1, "bare_electron_affinity_eV": 3.9}, "fit": "1 cell of ZnAl₂Te₄(100) on 1 of Li₃PO₄(101), with [010] along [010], in 69.7 Å² and 170 atoms; the film is strained by +1.0% and −2.9% in the plane and +1.3% along its normal", "values": {"valence_offset_eV": 1.32, "conduction_offset_eV": -4.45, "work_of_separation_J_per_m2": 0.25, "shortest_distance_across_A": 2.84, "interface_dipole_eV": -0.43, "alignment": "straddling (type I), with the lower conduction edge in ZnAl₂Te₄ and the higher valence edge in ZnAl₂Te₄"}, "standard_errors": {}, "definitions": {"valence_offset_eV": "The film's valence edge less the substrate's.", "conduction_offset_eV": "The film's conduction edge less the substrate's.", "work_of_separation_J_per_m2": "The energy to part the interface into two relaxed slabs, with the film still strained.", "shortest_distance_across_A": "The shortest distance between an atom of the substrate and one of the film.", "interface_dipole_eV": "How far joining raises the film's levels against the substrate's, from where a common vacuum level puts them."}, "search": ["the learned potential PET-MAD, with D3's dispersion, relaxed 32 placings, and has a work of separation of 0.28 J/m² for this one", "Li₃PO₄ ends, before relaxing and in one cell of its face, in Li₂, O₂ at 0.3 Å, LiO at 0.8 Å, LiPO₂ at 1.3 Å (the cut goes through a plane of Li₄O₂, and leaves it partly filled, with Li₂)", "ZnAl₂Te₄ ends, before relaxing and in one cell of its face, in Te₂, ZnAl₂ at 1.6 Å (the cut goes through a plane of Te₄, and leaves it partly filled, with Te₂)"], "other_endings": [], "bonding": "shortest distance across 2.84 Å (Te–Li, the film's atom first); contacts within 1.17 times their covalent radii and 0.7 Å of both atoms' shortest: Te–Li 1.4 per nm² at 2.84 Å", "structure": {"cell_A": [[6.064, 0.0, 0.0], [0.0, 11.491, 0.0], [0.0, 0.0, 51.2]], "symbols": "Li Li O O Li O P O Li O Li Li O O P O O P O O Li Li O Li O P O Li O O Li Li Li Li O O Li O P O Li O Li Li O O P O O P O O Li Li O Li O P O Li O O Li Li Li Li O O Li O P O Li O Li Li O O P O O P O O Li Li O Li O P O Li O O Li Li Li Li O O Li O P O Li O Li Li O O P O O P O O Li Li O Li O P O Li O O Li Li Te Te Zn Al Al Te Te Te Te Zn Al Al Te Te Te Te Zn Al Al Te Te Te Te Zn Al Al Te Te Te Te Zn Al Al Te Te Te Te Zn Al Al Te Te", "substrate_atoms": 128, "positions_from_the_learned_potential_A": [[1.07, 6.68, 7.09], [0.06, 11.14, 7.32], [5.95, 5.17, 6.96], [3.32, 5.08, 6.85], [1.61, 4.28, 7.1], [1.44, 10.07, 7.47], [4.6, 4.74, 7.6], [4.65, 3.21, 7.89], [4.41, 8.63, 7.84], [4.5, 10.52, 7.88], [5.95, 2.37, 8.78], [3.2, 2.22, 8.43], [0.17, 7.98, 8.2], [2.63, 7.9, 8.11], [1.45, 8.86, 8.38], [1.59, 3.15, 8.62], [4.54, 5.44, 9.01], [4.52, 11.19, 9.25], [5.83, 0.56, 9.3], [3.32, 0.65, 9.45], [6.0, 6.49, 9.46], [3.03, 6.47, 9.35], [1.52, 9.35, 9.86], [1.56, 11.27, 9.74], [1.5, 5.36, 9.88], [1.54, 3.83, 10.01], [4.54, 10.15, 10.38], [4.54, 4.23, 10.44], [0.25, 3.31, 10.7], [2.78, 3.37, 10.82], [6.06, 9.07, 10.91], [3.03, 9.07, 10.92], [6.06, 1.44, 11.19], [3.03, 1.49, 11.19], [5.82, 7.21, 11.25], [3.29, 7.21, 11.22], [1.53, 6.46, 11.58], [1.51, 0.45, 11.7], [4.55, 6.75, 12.0], [4.55, 5.22, 12.16], [4.55, 10.73, 12.26], [4.55, 1.15, 12.28], [0.01, 4.14, 12.61], [3.02, 4.14, 12.61], [0.26, 9.96, 12.63], [2.78, 9.96, 12.63], [1.52, 10.84, 12.78], [1.52, 5.22, 13.07], [4.55, 7.42, 13.39], [4.55, 1.8, 13.68], [5.81, 2.67, 13.83], [3.29, 2.67, 13.83], [6.06, 8.5, 13.85], [3.04, 8.5, 13.85], [1.52, 11.48, 14.18], [1.52, 1.91, 14.2], [1.52, 7.41, 14.3], [1.52, 5.88, 14.46], [4.55, 0.69, 14.75], [4.55, 6.21, 14.88], [0.26, 5.43, 15.23], [2.78, 5.43, 15.23], [0.01, 11.14, 15.3], [3.02, 11.14, 15.3], [6.06, 3.56, 15.57], [3.04, 3.56, 15.57], [5.81, 9.27, 15.65], [3.29, 9.27, 15.65], [1.52, 8.49, 16.0], [1.52, 2.52, 16.12], [4.55, 8.82, 16.42], [4.55, 7.29, 16.58], [4.55, 1.31, 16.67], [4.55, 3.22, 16.69], [0.01, 6.21, 17.03], [3.02, 6.21, 17.03], [0.26, 0.54, 17.05], [2.78, 0.54, 17.05], [1.52, 1.42, 17.19], [1.52, 7.28, 17.48], [4.55, 9.49, 17.81], [4.55, 3.86, 18.1], [5.81, 4.74, 18.25], [3.29, 4.74, 18.25], [6.06, 10.57, 18.26], [3.04, 10.57, 18.26], [1.52, 2.06, 18.6], [1.52, 3.98, 18.62], [1.52, 9.49, 18.71], [1.52, 7.95, 18.88], [4.55, 2.76, 19.16], [4.56, 8.27, 19.31], [0.27, 7.5, 19.66], [2.79, 7.5, 19.62], [0.01, 1.74, 19.71], [3.03, 1.76, 19.7], [6.03, 5.63, 19.98], [3.03, 5.63, 19.96], [5.82, 11.34, 20.06], [3.29, 11.37, 20.1], [1.52, 10.53, 20.49], [1.5, 4.58, 20.46], [4.56, 10.89, 20.85], [4.54, 9.36, 20.99], [4.57, 3.42, 21.21], [4.52, 5.34, 21.05], [6.06, 8.28, 21.54], [2.99, 8.25, 21.41], [0.27, 2.6, 21.44], [2.78, 2.62, 21.45], [1.52, 3.52, 21.58], [1.54, 9.26, 21.91], [4.6, 0.09, 22.23], [4.5, 5.88, 22.51], [5.72, 6.8, 22.72], [3.25, 6.81, 22.69], [0.14, 1.04, 22.47], [2.96, 0.99, 22.34], [1.53, 4.22, 22.93], [1.43, 6.12, 22.84], [1.57, 0.03, 22.96], [1.54, 10.0, 23.3], [4.46, 4.72, 23.48], [4.62, 10.56, 23.85], [0.24, 9.67, 24.02], [2.87, 9.62, 24.01], [2.94, 3.93, 24.06], [4.02, 8.13, 23.85], [3.82, 7.57, 44.35], [0.87, 10.6, 44.27], [4.97, 6.7, 42.3], [5.78, 0.01, 42.23], [2.38, 9.02, 42.85], [0.91, 2.04, 41.18], [3.77, 4.67, 41.15], [3.84, 10.37, 41.02], [0.86, 7.81, 41.01], [2.35, 0.49, 39.54], [2.34, 6.21, 39.55], [5.37, 3.36, 39.54], [3.93, 7.75, 38.12], [0.74, 10.43, 38.1], [0.92, 4.69, 37.97], [3.8, 2.0, 37.95], [5.38, 6.22, 36.51], [5.38, 0.47, 36.51], [2.35, 9.09, 36.51], [0.9, 2.0, 35.08], [3.77, 4.69, 35.06], [3.95, 10.43, 34.93], [0.77, 7.75, 34.91], [2.34, 0.47, 33.47], [2.35, 6.22, 33.47], [5.38, 3.35, 33.47], [3.93, 7.75, 32.03], [0.74, 10.43, 32.01], [0.92, 4.69, 31.89], [3.8, 2.0, 31.87], [5.38, 6.24, 30.46], [5.37, 0.45, 30.43], [2.36, 9.11, 30.45], [0.79, 2.03, 28.94], [3.88, 4.61, 29.01], [3.95, 10.4, 28.81], [0.75, 7.82, 28.83], [2.69, 0.87, 27.65], [1.94, 5.77, 27.84], [5.34, 3.3, 27.15], [0.7, 4.98, 25.82], [3.91, 1.8, 25.65]], "relaxed_positions_A": [[1.07, 6.68, 7.09], [0.06, 11.14, 7.32], [5.95, 5.17, 6.96], [3.32, 5.08, 6.85], [1.61, 4.28, 7.1], [1.44, 10.07, 7.47], [4.6, 4.74, 7.6], [4.65, 3.21, 7.89], [4.41, 8.63, 7.84], [4.5, 10.52, 7.88], [5.95, 2.37, 8.78], [3.2, 2.22, 8.43], [0.17, 7.98, 8.2], [2.63, 7.9, 8.11], [1.45, 8.86, 8.38], [1.59, 3.15, 8.62], [4.54, 5.44, 9.01], [4.52, 11.19, 9.25], [5.83, 0.56, 9.3], [3.32, 0.65, 9.45], [6.0, 6.49, 9.46], [3.03, 6.47, 9.35], [1.52, 9.35, 9.86], [1.56, 11.27, 9.74], [1.5, 5.36, 9.88], [1.54, 3.83, 10.01], [4.54, 10.15, 10.38], [4.54, 4.23, 10.44], [0.25, 3.31, 10.7], [2.78, 3.37, 10.82], [6.06, 9.07, 10.91], [3.03, 9.07, 10.92], [6.06, 1.44, 11.19], [3.03, 1.49, 11.19], [5.82, 7.21, 11.25], [3.29, 7.21, 11.22], [1.53, 6.46, 11.58], [1.51, 0.45, 11.7], [4.55, 6.75, 12.0], [4.55, 5.22, 12.16], [4.55, 10.73, 12.26], [4.55, 1.15, 12.28], [0.01, 4.14, 12.61], [3.02, 4.14, 12.61], [0.26, 9.96, 12.63], [2.78, 9.96, 12.63], [1.52, 10.84, 12.78], [1.52, 5.22, 13.07], [4.55, 7.42, 13.39], [4.55, 1.8, 13.68], [5.81, 2.67, 13.83], [3.29, 2.67, 13.83], [6.06, 8.5, 13.85], [3.04, 8.5, 13.85], [1.52, 11.48, 14.18], [1.52, 1.91, 14.2], [1.52, 7.41, 14.3], [1.52, 5.88, 14.46], [4.55, 0.69, 14.75], [4.55, 6.21, 14.88], [0.26, 5.43, 15.23], [2.78, 5.43, 15.23], [0.01, 11.14, 15.3], [3.02, 11.14, 15.3], [6.06, 3.56, 15.57], [3.04, 3.56, 15.57], [5.81, 9.27, 15.65], [3.29, 9.27, 15.65], [1.52, 8.49, 16.0], [1.52, 2.52, 16.12], [4.55, 8.82, 16.42], [4.55, 7.29, 16.58], [4.55, 1.31, 16.67], [4.55, 3.22, 16.69], [0.01, 6.21, 17.03], [3.02, 6.21, 17.03], [0.26, 0.54, 17.05], [2.78, 0.54, 17.05], [1.52, 1.42, 17.19], [1.52, 7.28, 17.48], [4.55, 9.49, 17.81], [4.55, 3.86, 18.1], [5.81, 4.74, 18.25], [3.29, 4.74, 18.25], [6.06, 10.57, 18.26], [3.04, 10.57, 18.26], [1.52, 2.06, 18.6], [1.52, 3.98, 18.62], [1.53, 9.49, 18.72], [1.52, 7.95, 18.88], [4.55, 2.76, 19.17], [4.56, 8.28, 19.32], [0.27, 7.51, 19.66], [2.79, 7.5, 19.64], [0.01, 1.73, 19.71], [3.03, 1.75, 19.7], [6.03, 5.63, 19.98], [3.04, 5.62, 19.98], [5.82, 11.32, 20.08], [3.29, 11.37, 20.17], [1.52, 10.5, 20.48], [1.5, 4.58, 20.48], [4.58, 10.88, 20.89], [4.55, 9.35, 21.04], [4.57, 3.4, 21.17], [4.53, 5.32, 21.09], [6.08, 8.27, 21.52], [2.98, 8.26, 21.42], [0.28, 2.6, 21.45], [2.78, 2.62, 21.46], [1.51, 3.51, 21.59], [1.52, 9.3, 21.95], [4.62, 0.08, 22.27], [4.49, 5.89, 22.54], [5.7, 6.84, 22.75], [3.23, 6.81, 22.69], [0.16, 1.05, 22.52], [2.96, 0.96, 22.3], [1.52, 4.22, 22.94], [1.42, 6.13, 22.86], [1.6, 0.04, 23.07], [1.57, 10.0, 23.35], [4.46, 4.75, 23.54], [4.66, 10.56, 23.91], [0.29, 9.65, 24.12], [2.91, 9.6, 24.03], [2.95, 3.92, 24.04], [4.19, 8.16, 23.74], [3.78, 7.58, 44.31], [0.83, 10.61, 44.23], [4.93, 6.72, 42.26], [5.75, 0.02, 42.19], [2.35, 9.04, 42.82], [0.87, 2.06, 41.15], [3.73, 4.69, 41.12], [3.8, 10.39, 40.99], [0.82, 7.82, 40.98], [2.32, 0.5, 39.51], [2.3, 6.22, 39.52], [5.33, 3.37, 39.51], [3.89, 7.76, 38.09], [0.7, 10.45, 38.07], [0.88, 4.7, 37.94], [3.76, 2.02, 37.92], [5.34, 6.23, 36.48], [5.34, 0.49, 36.48], [2.31, 9.11, 36.48], [0.86, 2.01, 35.04], [3.74, 4.7, 35.02], [3.91, 10.45, 34.89], [0.73, 7.76, 34.88], [2.31, 0.48, 33.43], [2.31, 6.23, 33.44], [5.34, 3.36, 33.44], [3.89, 7.76, 32.0], [0.7, 10.45, 31.98], [0.88, 4.7, 31.85], [3.76, 2.02, 31.83], [5.35, 6.27, 30.4], [5.34, 0.46, 30.38], [2.32, 9.12, 30.41], [0.75, 2.05, 28.91], [3.85, 4.62, 28.97], [3.92, 10.41, 28.78], [0.72, 7.84, 28.77], [2.62, 0.87, 27.59], [1.89, 5.75, 27.8], [5.29, 3.29, 27.1], [0.61, 5.02, 25.78], [3.9, 1.74, 25.59]], "largest_force_eV_per_A": 0.05}, "notes_on_the_results": {"warnings": ["Li₃PO₄'s bare levels, and so the dipole, are those of its partly filled plane, and may be far from a real surface's. So may the line-up, where the crystals hardly bond.", "ZnAl₂Te₄'s bare levels, and so the dipole, are those of its partly filled plane, and may be far from a real surface's. So may the line-up, where the crystals hardly bond.", "The joined cell has rearranged, moving an atom of Li in Li₃PO₄ by 1.4 Å, and another search could end elsewhere.", "Alone, the slab of Li₃PO₄ has rearranged, moving an atom of Li by 1.2 Å, much as in the joined cell. Its bare levels are that slab's, and the work is measured against it."]}, "run_times": ["structure search with the learned potential PET-MAD and D3 (170 atoms): 766 s on 16 vCPUs (AMD EPYC).", "r²SCAN+rVV10 potentials and edges of a bulk crystal in our DFT code, 2 runs (7 to 32 atoms): 7 to 11 s each on 16 vCPUs (AMD EPYC, Intel Xeon).", "HSE06 band edges of a bulk crystal in our DFT code (32 atoms): 6 s on 60 vCPUs (AMD EPYC).", "HSE06 band edges of a bulk crystal in our DFT code (7 atoms): 9 s on 16 vCPUs (AMD EPYC).", "r²SCAN+rVV10 relaxation of a slab in our DFT code, 3 runs (42 to 170 atoms): 46 to 1,303 s each on 16 vCPUs (AMD EPYC).", "r²SCAN+rVV10 single point of a slab in our DFT code, 3 runs (42 to 170 atoms): 20 to 195 s each on 16 vCPUs (AMD EPYC)."]}